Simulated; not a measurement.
{"series": "Adsorption of NHx on GaN(0001), with OH on three in four of the top Ga atoms and H₂O on the rest", "what_changes": "the number of H", "about": "These values are gathered from the members' own records, and the series may have further members that aren't given here. A pair of members is compared in the methods that have both. The methods disagree on it if two put it in opposite orders, each by more than any stated margin, and it's otherwise too close to tell if one is within that margin. Signs are counted likewise. A percentage is null where the mean size is within the margin. Agreement between methods doesn't show that they're right.", "quantities": [{"quantity": "adsorption energy, in eV", "methods_and_checks": ["Plane-wave PAW DFT, with one adsorbate in a periodic slab's cell. A learned potential proposed the poses, r²SCAN+rVV10 relaxed the best, and the other functionals took its lowest structure, which they relaxed again on metals and left as it was elsewhere, so another form may be lower in them. Each value is for the lowest structure found in which the adsorbate stays whole, counted from the clean slab and the free adsorbate, and is negative for binding. A member that reacted in every start, or in effect in its lowest structure, is missing. Reactions weren't searched for and no barrier was calculated, so a member with no remark on a lower product may be only metastable too. Members can also differ in their cell, as each one's coverage shows, and unlike surfaces in their slab's thickness and in how fully they're ended."], "members": [{"member": "N", "note": "1.0 per nm²; N bonded to the surface's N at 1.36 Å, with 2 Ga–N bonds of the slab opened, reaching below the outermost atoms; counted from a metastable form of the clean slab; the search also met a lower product of a reaction, at -2.18 eV in r²SCAN+rVV10; its class is unchecked against measurements", "r²SCAN+rVV10": -1.07, "rev-vdW-DF2": -1.35, "RPBE-D3": -1.05, "HSE06-D3": -1.07, "ωB97M-V": -0.85}, {"member": "NH2", "note": "1.0 per nm²; hydrogen-bonded; counted from a metastable form of the clean slab; its class is unchecked against measurements", "r²SCAN+rVV10": -0.38, "rev-vdW-DF2": -0.38, "RPBE-D3": -0.32, "HSE06-D3": -0.33, "ωB97M-V": -0.27}, {"member": "NH3", "note": "1.0 per nm²; hydrogen-bonded; counted from a metastable form of the clean slab; the search also met a lower product of a reaction, at -0.98 eV in r²SCAN+rVV10; its class is unchecked against measurements", "r²SCAN+rVV10": -0.6, "rev-vdW-DF2": -0.6, "RPBE-D3": -0.56, "HSE06-D3": -0.59, "ωB97M-V": -0.49}], "agreement": {"margin": 0.05, "all methods": {"on_each_member's_sign": {"agree": 3, "disagree": 0}, "on_each_pair's_order": {"agree": 3, "disagree": 0}}, "rev-vdW-DF2 against r²SCAN+rVV10": {"on_each_member's_sign": {"agree": 3, "disagree": 0}, "on_each_pair's_order": {"agree": 3, "disagree": 0}, "mean_difference": -0.0933, "mean_absolute_difference_as_percent_of_the_mean_size": 13.7, "mean_absolute_difference_in_changes_between_members_as_percent_of_their_mean_size": 40.6}, "RPBE-D3 against r²SCAN+rVV10": {"on_each_member's_sign": {"agree": 3, "disagree": 0}, "on_each_pair's_order": {"agree": 3, "disagree": 0}, "mean_difference": 0.04, "mean_absolute_difference_as_percent_of_the_mean_size": 5.9, "mean_absolute_difference_in_changes_between_members_as_percent_of_their_mean_size": 5.8}, "HSE06-D3 against r²SCAN+rVV10": {"on_each_member's_sign": {"agree": 3, "disagree": 0}, "on_each_pair's_order": {"agree": 3, "disagree": 0}, "mean_difference": 0.02, "mean_absolute_difference_as_percent_of_the_mean_size": 2.9, "mean_absolute_difference_in_changes_between_members_as_percent_of_their_mean_size": 7.2}, "ωB97M-V against r²SCAN+rVV10": {"on_each_member's_sign": {"agree": 3, "disagree": 0}, "on_each_pair's_order": {"agree": 3, "disagree": 0}, "mean_difference": 0.147, "mean_absolute_difference_as_percent_of_the_mean_size": 21.5, "mean_absolute_difference_in_changes_between_members_as_percent_of_their_mean_size": 15.9}}}]}